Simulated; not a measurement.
{"formula": "Tl2Ac2Ti3O10", "space_group": "I4/mmm", "property": "effective masses", "method": {"name": "r²SCAN+rVV10 without spin–orbit coupling or phonons, as the bare bands' conductivity masses, averaged over each edge's carriers at 300 K", "program": "The DFT code and BoltzTraP2 26.3.1", "known_error": "In our tests against HSE06 with spin–orbit coupling, r²SCAN's mean masses were 8% off for the electrons of 12 semiconductors and 13% off for the holes of nine, which were mostly too light."}, "notes": ["A carrier's mass is the harmonic mean over directions.", "The distance to the next band is the least at one k-point, among the states within 0.1 eV of the edge.", "Spin–orbit coupling on its heavy atoms can change the masses markedly.", "Values are capped at 50 mₑ. A heavier mass is only rough, and the interpolation's noise can make it far too light.", "Coordinates of k are in the reciprocal axes of the conventional cell.", "The remaining notes are on the crystal's structure and ground state.", "The gap in r²SCAN+rVV10 is typically 20 to 30% too narrow, by our tests."], "values": {"electron_mass_mₑ": 0.68, "electron_masses_by_direction_mₑ": {"in the ab plane": 0.46, "along c": "over 50"}, "electron_density_of_states_mass_mₑ": 1.1, "effective_density_of_conduction_states_at_300_K_per_cm3": 3.1e+19, "conduction_bottom_at": "zone-boundary point k = (0, 0, 1)", "distance_to_the_next_conduction_band_eV": 0.59, "hole_mass_mₑ": 1.1, "hole_masses_by_direction_mₑ": {"in the ab plane": 0.71, "along c": "over 50"}, "hole_density_of_states_mass_mₑ": 3.8, "effective_density_of_valence_states_at_300_K_per_cm3": 1.9e+20, "valence_top_at": "near k = (0.45, 0, 0.05)", "distance_to_the_next_valence_band_eV": 0.0}, "structure": {"cell": {"a": 3.897, "c": 31.26}, "sites": [["Tl", "4e", 0, 0, 0.2906], ["Ac", "4e", 0, 0, 0.4308], ["Ti", "2a", 0, 0, 0], ["Ti", "4e", 0, 0, 0.1373], ["O", "4c", 0, 0.5, 0], ["O", "4e", 0, 0, 0.0617], ["O", "4e", 0, 0, 0.193], ["O", "8g", 0, 0.5, 0.1247]], "relaxed_in": "r²SCAN+rVV10", "starting_structure": "a guess, made by putting other elements into another crystal's structure, and relaxing or resizing it with learned potentials"}, "ground_state": {"method": "r²SCAN+rVV10", "program": "dft", "energy_above_hull_meV_per_atom": 0, "magnetic_order": "none"}, "notes_on_the_results": {"notes": ["Electrons, whose edge lies at the zone-boundary point k = (0, 0, 1): 0.46 mₑ in the ab plane and over 100000 along c, with a harmonic mean of 0.68. Their density-of-states mass, with all bands and valleys, is 1.15 mₑ. At the edge's own wavevector, the next band lies 0.62 eV higher. Among the states within 0.1 eV of the edge, that vertical distance falls to about 0.59 eV.", "Holes, whose edge lies at a point near k = (0.45, 0, 0.05): 0.71 mₑ in the ab plane and 320 along c, with a harmonic mean of 1.06. Their density-of-states mass, with all bands and valleys, is 3.84 mₑ. At the edge's own wavevector, the next band lies 0.20 eV lower. Among the states within 0.1 eV of the edge, that vertical distance falls to zero."]}, "run_times": {"this_property": ["r²SCAN+rVV10 single point with band energies, 6 runs (17 atoms, 49 k-points): from 11 s (bands at 35 k-points) to 44 s (bands at 320 k-points) on 16 vCPUs, summing to 2.1 min.", "r²SCAN+rVV10 single point with band energies (17 atoms, 49 k-points, bands at 2 k-points): 19 s on 4 vCPUs (AMD EPYC).", "BoltzTraP2, band interpolation and Boltzmann transport (17 atoms, 3 bands, 545 irreducible k-points): 14 s on 4 vCPUs (AMD EPYC).", "Together these used 36 vCPU-minutes."]}}